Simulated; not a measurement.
{"film": "amorphous In–Ga–Zn oxide (In:Ga:Zn = 1:3:6)", "defect": "one H in an oxygen vacancy", "series": "Single H atoms in oxygen vacancies in amorphous In–Ga–Zn oxide (In:Ga:Zn = 1:3:6), from site to site", "method": "Plane-wave PAW DFT in our DFT code, at the one k-point (¼, ¼, ¼) and at the film's own fixed lattice. r²SCAN found the structures, with the middle of a smooth cutoff at 330 eV in the searches and then at 540 eV. HSE06, DD-PBE0 and HISS are single points at those structures, at 510 eV. DD-PBE0 has 1/ε∞ = 0.288 of exact exchange, by the film's calculated ε∞, and HISS is a double range-separated hybrid. An even number of electrons was relaxed without spin, and then tested for a lower magnetic state in r²SCAN, but in the hybrids only at saddles with a narrow gap. \"HSE06, relaxed\" is no single point, but has each structure converged again in HSE06. At each charge DFT relaxed starting structures about the site, and for a full shell that stayed there a learned potential proposed more. The lowest form at the site was taken, which needn't be the lowest in the cell. Where hops were searched, it then settled, step by step, into any lower minimum that it reaches with its electrons kept, either over less than 0.2 eV or, if that minimum is no hop away, by a way no higher than its lowest hop. Values are for the settled form unless they say otherwise. Only forms with the H on metal were searched, and a hydroxyl beside trapped electrons may lie lower. Further electrons count as the defect's if a metal within 4.2 Å of the H has a good share of them, so their trap may be a new bond beside it. Some starts at −1 moved metals or an O by 1 to 3 Å to make room for one, and how fast such a form arises is unknown. The learned potential followed up only the first round of those starts, and only where that gave a new or lower form. A hop moves an O or H by over 1.5 Å to another site, or changes what an H is bonded to. It keeps any trapped electrons at every minimum and saddle on its way, and in r²SCAN has a barrier back of at least 0.15 eV. Its barrier is r²SCAN's highest saddle over the start, with no zero-point energy or correction for images. Where it has several, those within 0.1 eV of that one were tested too, and some lower ones, as where its prefactor is large. Its rate adds the waiting time over any of them that lengthens the wait by a quarter or more in some method. An untested one may still be the slowest. A rate is along that one way, and counts no time in any minimum but the start. A hop's end may fall further. A single hop may be undone, so these aren't the activation energies of diffusion. Climbing-image nudged elastic bands (NEBs) ran towards the likeliest neighbouring minima. A saddle was sought at each hump, and any that converged was relaxed down both sides, until saddles, or NEBs with no hump, joined the two ends, or a few rounds had run. The lowest hops found are given, with each sort of end in turn. Rates are from harmonic transition-state theory with quantum modes and no thermal expansion, times Skodje and Truhlar's tunnelling factor for a parabolic barrier. A prefactor is one saddle's rate divided by exp(−barrier/kT), so it includes the zero-point energy, which the barrier leaves out. Every method's rate has r²SCAN's prefactor, in which any other mode within 15 cm⁻¹ of zero counts as 15. The modes are the whole cell's, at the lower cutoff. Structures and charges are r²SCAN's. In, Ga and Zn count as bonded to O within 2.65, 2.35 and 2.5 Å, and to H within 2.45, 2.2 and 2.25. A bond to O is broken or made if it passes that by 0.15 Å on both sides. Coordinates are in Å from the O, the vacant site, the H or the middle of two H.", "film's_making": "The film is modelled by 8 cubic, periodic and stoichiometric cells of 154 atoms, with no surface and no hydrogen of their own. A learned potential cooled each from a melt, at 10 K/ps from 1,900 to 700 K, at no pressure. r²SCAN relaxed the cells to zero pressure, though a cube keeps a shear stress of about 1 GPa, and aged them: it put a vacancy (neutral, and +2) or a proton at each O, or a hydride beside each metal atom, relaxed, undid that and relaxed again, and kept any form that was over 0.04 eV lower with no O–O or metal–metal bond. A wider search can still find lower ones. A sputtered or ALD film isn't made so, and its structure may differ.", "known_errors": "At 34 sites r²SCAN's search was repeated with twice the effort and another seed. Of their 50 lowest barriers, 37 stayed within 0.05 eV. The rest moved by a median of 24%, and three several-fold, mostly as the defect began in another form. At the full cutoff and with opposite finite differences, 12 hops' r²SCAN prefactors moved by 0.08 of a decade (root mean square; 20%), but the harmonic approximation itself wasn't tested. Converged again in cells eight times as large, in r²SCAN at the lower cutoff, 61 barriers moved by 0.10 eV (root mean square; 12% of their mean), and most where the defect rearranges the film widely. Nine more had saddles whose filled level lay over r²SCAN's conduction edge or within 0.3 eV of it, and at least four of those ionised. Even with their electrons kept at the defect, the nine fell by 25% on average (17% in HSE06 at those structures), and two by over 75%. At the same structures, 31 r²SCAN barriers differed in VASP by 0.05 eV (root mean square; 6%). Against the RPA at the same structures, 36 barriers of defects with H were on average 12% lower in r²SCAN, and 7 to 8% in HSE06 and DD-PBE0, while HISS's scattered by 12%. For 24 of bare vacancies, the root mean square difference was 5% in HSE06 and DD-PBE0, 10% in r²SCAN and 14% in HISS.", "lab_check": "We found no measured barrier or rate that is known to be this defect's, so these values are unchecked. Models of films' anneals and transistors' drift that were built on like calculations have missed their tests against measurements.", "cell": {"atoms": "In7 Ga21 Zn42 O84", "side_Å": 12.48, "film's_density_g/cm³": 5.44}, "site": "cell 8, site 103 (Ga2Zn), an O that was chosen at random, apart from its cell's others", "charges": [{"charge": "+1", "start": {"vacant_O_site_in_the_perfect_film": {"its_metals_(and_how_many_O_each_has)": "Ga at 1.82 Å (4 O), Ga at 1.83 Å (4 O), Zn at 1.98 Å (4 O)", "Bader_charge_e": -1.33, "electron's_potential_energy_over_the_mean_at_O_eV": -0.22}, "hydrogen_is": "H on metal", "hydrogen": [{"nearest_O_Å": 2.657, "its_metals": "Ga at 1.68 Å (3 O), Ga at 1.69 Å (3 O)", "Bader_charge_e": -0.46}]}, "search": "36 relaxations at neighbouring places, 35 NEBs and 42 saddles", "hops": [{"hop": "from H on metal to a hydroxyl", "saddles_on_the_way": 1, "H_moves_Å": [2.25], "film's_change": {"furthest_move": "O by 0.52 Å", "move_over_0.5_Å": "1 O", "bonds_broken": "1 Zn–O"}, "saddle": {"its_unstable_mode_moves_most": "H", "hydrogen": [{"nearest_O_Å": 1.465, "its_metals": "Ga at 1.86 Å (3 O), Ga at 2.11 Å (3 O)", "Bader_charge_e": -0.01}], "atoms_within_3.5_Å_of_the_moving_H_xyz": "H 0.00 0.00 0.00; O 0.23 0.97 1.08; Ga -0.19 -1.83 0.24; Ga -0.30 -0.47 -2.04; Zn -1.75 1.79 0.57; Zn 2.16 1.10 0.88; O -0.93 -1.60 1.89; O 1.41 -2.60 0.67; O -2.99 0.39 0.50; O -1.86 0.57 -2.40; Ga -0.23 1.47 2.85; O 2.36 2.03 -0.85; O 1.17 0.12 -3.02; O -0.97 3.03 -0.64; O -1.27 -3.14 -0.45", "imaginary_wavenumber_cm⁻¹": 1277}, "end": {"hydrogen_is": "a hydroxyl", "hydrogen": [{"nearest_O_Å": 1.031, "next_O_Å": 1.53, "between_those_O_Å": 2.55, "nearest_O's_metals": "Ga at 1.91 Å (4 O), Zn at 1.94 Å (3 O), Zn at 2.28 Å (4 O)", "Bader_charge_e": 0.63}], "trapped_electrons": {"of_the_highest_filled_level": "Ga with 3 O has 11% (and gains 0.66 e), Ga with 3 O has 9% (and gains 0.57 e)", "closest_of_those_metals": "Ga–Ga at 2.43 Å, against 3.08 in the perfect film"}}, "end_over_the_start_eV": {"r²SCAN": -0.43, "HSE06": -0.47, "DD-PBE0": -0.43, "HISS": -0.3, "HSE06, relaxed": -0.48}, "barrier_eV": {"r²SCAN": 0.99, "HSE06": 1.06, "DD-PBE0": 1.12, "HISS": 1.32, "HSE06, relaxed": 1.06}, "barrier's_range_across_methods": {"eV": 0.33, "percent_of_their_mean": 29}, "zero-point_change_eV": -0.11, "rates": {"100 °C": {"prefactor_THz": 400.0, "log10_of_the_rate_per_second": {"r²SCAN": 1.2, "HSE06": 0.3, "DD-PBE0": -0.5, "HISS": -3.2, "HSE06, relaxed": 0.3}, "range_in_decades": 4.4, "H's_rate_over_D's": 4.5}, "250 °C": {"prefactor_THz": 96.0, "log10_of_the_rate_per_second": {"r²SCAN": 4.4, "HSE06": 3.8, "DD-PBE0": 3.2, "HISS": 1.3, "HSE06, relaxed": 3.8}, "range_in_decades": 3.2, "H's_rate_over_D's": 2.4}, "400 °C": {"prefactor_THz": 56.0, "log10_of_the_rate_per_second": {"r²SCAN": 6.3, "HSE06": 5.8, "DD-PBE0": 5.4, "HISS": 3.9, "HSE06, relaxed": 5.8}, "range_in_decades": 2.5, "H's_rate_over_D's": 1.9}}}, {"hop": "from H on metal to a hydroxyl", "saddles_on_the_way": 1, "H_moves_Å": [2.82], "film's_change": {"furthest_move": "O by 0.63 Å", "move_over_0.5_Å": "2 O and 1 Zn", "bonds_broken": "1 Zn–O", "bonds_made": "1 Zn–O"}, "saddle": {"its_unstable_mode_moves_most": "H", "hydrogen": [{"nearest_O_Å": 1.571, "its_metals": "Ga at 1.85 Å (3 O), Ga at 2.02 Å (3 O)", "Bader_charge_e": -0.05}], "atoms_within_3.5_Å_of_the_moving_H_xyz": "H 0.00 0.00 0.00; O -1.30 0.64 0.62; Ga 1.08 -1.41 0.53; Ga 0.94 -0.06 -1.79; Zn -0.18 2.17 0.95; O -0.53 1.04 -2.24; O 0.41 -1.23 2.21; Zn -2.15 1.11 -1.11; O 1.58 1.49 1.63; O 0.16 -2.83 -0.17; O 0.51 -1.62 -2.67; Zn -2.47 0.63 2.22; O 0.45 3.43 -0.33; Ga -0.80 -2.89 -1.76", "imaginary_wavenumber_cm⁻¹": 1208}, "end": {"hydrogen_is": "a hydroxyl", "hydrogen": [{"nearest_O_Å": 1.001, "next_O_Å": 1.68, "between_those_O_Å": 2.67, "nearest_O's_metals": "Zn at 1.97 Å (4 O), Zn at 1.99 Å (4 O), Zn at 2.09 Å (4 O)", "Bader_charge_e": 0.62}], "trapped_electrons": {"of_the_highest_filled_level": "Ga with 3 O has 15% (and gains 0.66 e), Ga with 3 O has 13% (and gains 0.58 e)", "closest_of_those_metals": "Ga–Ga at 2.42 Å, against 3.08 in the perfect film"}}, "end_over_the_start_eV": {"r²SCAN": -0.98, "HSE06": -0.99, "DD-PBE0": -0.97, "HISS": -0.86, "HSE06, relaxed": -1.0}, "barrier_eV": {"r²SCAN": 1.22, "HSE06": 1.29, "DD-PBE0": 1.35, "HISS": 1.54, "HSE06, relaxed": 1.29}, "barrier's_range_across_methods": {"eV": 0.33, "percent_of_their_mean": 24}, "zero-point_change_eV": -0.11, "rates": {"100 °C": {"prefactor_THz": 320.0, "log10_of_the_rate_per_second": {"r²SCAN": -1.9, "HSE06": -2.9, "DD-PBE0": -3.7, "HISS": -6.3, "HSE06, relaxed": -2.9}, "range_in_decades": 4.4, "H's_rate_over_D's": 3.9}, "250 °C": {"prefactor_THz": 91.0, "log10_of_the_rate_per_second": {"r²SCAN": 2.2, "HSE06": 1.6, "DD-PBE0": 1.0, "HISS": -0.9, "HSE06, relaxed": 1.6}, "range_in_decades": 3.1, "H's_rate_over_D's": 2.3}, "400 °C": {"prefactor_THz": 55.0, "log10_of_the_rate_per_second": {"r²SCAN": 4.6, "HSE06": 4.1, "DD-PBE0": 3.6, "HISS": 2.2, "HSE06, relaxed": 4.1}, "range_in_decades": 2.4, "H's_rate_over_D's": 1.9}}}, {"hop": "from H on metal to a hydroxyl", "saddles_on_the_way": 2, "H_moves_Å": [3.58], "film's_change": {"furthest_move": "O by 0.44 Å"}, "saddle": {"its_unstable_mode_moves_most": "H", "hydrogen": [{"nearest_O_Å": 1.31, "next_O_Å": 2.61, "between_those_O_Å": 3.74, "nearest_O's_metals": "Ga at 1.89 Å (4 O), Ga at 1.92 Å (4 O), Zn at 2.17 Å (4 O)", "its_metals": "Ga at 1.75 Å (3 O), Ga at 1.94 Å (4 O)", "Bader_charge_e": 0.05}], "atoms_within_3.5_Å_of_the_moving_H_xyz": "H 0.00 0.00 0.00; O 0.67 -0.51 1.01; Ga -1.13 0.49 -1.25; Ga -1.21 -0.54 1.42; Zn 0.90 1.58 1.55; O 0.29 1.16 -2.32; O -0.93 1.39 2.22; O -1.77 -1.05 -2.10; O -2.25 -1.87 0.60; Ga 2.24 -0.75 2.03; Ga 1.63 2.16 -1.62; O 1.46 2.87 0.14; O -2.74 1.52 -1.50", "imaginary_wavenumber_cm⁻¹": 1182}, "end": {"hydrogen_is": "a hydroxyl", "hydrogen": [{"nearest_O_Å": 1.008, "next_O_Å": 1.8, "between_those_O_Å": 2.76, "nearest_O's_metals": "Ga at 1.99 Å (4 O), Ga at 2.01 Å (3 O), Zn at 2.13 Å (4 O)", "Bader_charge_e": 0.63}], "trapped_electrons": {"in_a_bond_whose_level_is_mixed_with_r²SCAN's_highest_valence_state,_or_lies_under_it": "Ga with 3 O (and gains 0.64 e), Ga with 3 O (and gains 0.58 e)", "closest_of_those_metals": "Ga–Ga at 2.44 Å, against 3.08 in the perfect film"}}, "end_over_the_start_eV": {"r²SCAN": -0.57, "HSE06": -0.61, "DD-PBE0": -0.57, "HISS": -0.44, "HSE06, relaxed": -0.63}, "barrier_eV": {"r²SCAN": 1.44, "HSE06": 1.46, "DD-PBE0": 1.54, "HISS": 1.84, "HSE06, relaxed": 1.46}, "barrier's_range_across_methods": {"eV": 0.41, "percent_of_their_mean": 26}, "zero-point_change_eV": -0.14, "rates": {"100 °C": {"prefactor_THz": 610.0, "log10_of_the_rate_per_second": {"r²SCAN": -4.6, "HSE06": -4.9, "DD-PBE0": -6.1, "HISS": -10.1, "HSE06, relaxed": -4.9}, "range_in_decades": 5.5, "H's_rate_over_D's": 3.7}, "250 °C": {"prefactor_THz": 150.0, "log10_of_the_rate_per_second": {"r²SCAN": 0.3, "HSE06": 0.1, "DD-PBE0": -0.7, "HISS": -3.6, "HSE06, relaxed": 0.1}, "range_in_decades": 3.9, "H's_rate_over_D's": 2.2}, "400 °C": {"prefactor_THz": 83.0, "log10_of_the_rate_per_second": {"r²SCAN": 3.2, "HSE06": 3.0, "DD-PBE0": 2.4, "HISS": 0.1, "HSE06, relaxed": 3.0}, "range_in_decades": 3.0, "H's_rate_over_D's": 1.8}}}]}], "note_on_the_runs": "A run of rough relaxations has up to four, with the time of all and the steps of the longest.", "run_times": ["rough r²SCAN relaxations of a search, in our DFT code, 9 runs (154 atoms): 202 to 407 s each on 8 vCPUs (AMD EPYC, Intel Xeon).", "rough r²SCAN bands, with their saddles and descents, in our DFT code, 35 runs (154 atoms): 74 to 1,410 s each on 8 vCPUs (AMD EPYC, Intel Xeon).", "r²SCAN saddle search and single point, in our DFT code, 3 runs (154 atoms): 229 to 314 s each on 8 vCPUs (AMD EPYC).", "single points in HSE06, DD-PBE0, HISS, with the search for lower states, in our DFT code, 6 runs (154 atoms): 615 to 1,720 s each on 16 vCPUs (AMD EPYC, Intel Xeon).", "HSE06 saddle search and single point, in our DFT code, 3 runs (154 atoms): 999 to 1,509 s each on 16 vCPUs (Intel Xeon).", "r²SCAN relaxation and single point, in our DFT code, 3 runs (154 atoms): 211 to 272 s each on 8 vCPUs (Intel Xeon).", "HSE06 relaxation and single point, in our DFT code, 3 runs (154 atoms): 338 to 980 s each on 16 vCPUs (AMD EPYC, Intel Xeon).", "the whole cell's rough r²SCAN force constants, by finite differences, in our DFT code, 4 runs (154 atoms): 14,562 to 19,113 s each on 4 vCPUs (Intel Xeon)."]}